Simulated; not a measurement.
{"material": "amorphous Ge₂₂Sb₁₅Te₆₃", "family": "chalcogenide glasses", "design": {"Ge": 22, "As": 0, "Sb": 15, "Si": 0, "Ga": 0, "chalcogens": {"Te": 100}}, "nominal_atomic_percent": {"Ge": 22, "Sb": 15, "Te": 63.0}, "method": "One small cell of this glass, which a learned potential quenched from the melt. r²SCAN-D3 in the DFT code relaxed the atoms without spin, in a cell whose volume the potential had set, and HSE06 was run on the result. A gap lies between a cell's highest filled and lowest empty levels at Γ. The gap without tail states leaves about four orbitals per hundred atoms out of each band. The formation energy is from the elements' crystals, with no correction. The quench is many orders of magnitude faster than any real melt's, and the glass has no hydrogen or pores, so a deposited film may be denser or lighter. This composition may crystallise or unmix when it is really melted. In tests r²SCAN-D3 lowered the potential's resting cells by 20 to 75 meV/atom, so the potential's structures are approximate.", "check_against_measurements": "None of these values has been checked against measurements.", "atoms_in_the_cell": {"Ge": 18, "Sb": 12, "Te": 51}, "shows_crystalline_order": false, "formation_energy_ev_per_atom": 0.021, "r2scan_gap_ev": 0.491, "r2scan_gap_without_tail_states_ev": 0.938, "hse06_gap_ev": 0.736, "hse06_gap_without_tail_states_ev": 1.235, "relaxation": {"converged": true, "steps": 10, "energy_change_ev": -1.863, "largest_force_left_ev_per_angstrom": 0.05}, "structure_from_the_learned_potential": {"cubic_cell_side_angstrom": 13.977, "positions_angstrom": {"Ge": [[2.182, 8.424, 2.571], [0.806, 2.944, 12.47], [10.465, 5.956, 2.714], [6.194, 9.493, 5.778], [13.786, 7.496, 8.681], [8.509, 11.512, 11.341], [10.016, 12.172, 0.997], [4.375, 13.487, 6.588], [0.366, 10.316, 11.255], [13.86, 4.581, 2.098], [6.909, 5.627, 2.401], [1.51, 6.649, 5.468], [2.468, 0.879, 5.722], [8.315, 5.185, 9.86], [5.825, 6.4, 7.431], [13.056, 5.915, 5.505], [11.778, 10.845, 11.041], [7.75, 12.392, 4.414]], "Sb": [[5.598, 3.715, 5.466], [10.819, 4.354, 13.093], [1.197, 3.797, 8.61], [7.435, 7.3, 13.046], [3.228, 9.907, 8.584], [6.581, 0.661, 9.614], [2.027, 0.81, 11.311], [10.602, 13.162, 7.965], [2.016, 11.56, 0.631], [9.029, 2.171, 2.185], [12.799, 9.582, 7.238], [4.709, 3.778, 12.178]], "Te": [[10.011, 1.936, 7.5], [8.993, 2.564, 10.041], [11.496, 11.758, 3.126], [3.831, 2.684, 9.678], [8.467, 4.244, 4.385], [4.722, 11.498, 4.852], [6.107, 9.033, 8.38], [5.313, 7.208, 4.82], [6.444, 1.132, 6.405], [8.506, 5.974, 7.405], [10.223, 13.817, 4.449], [4.896, 12.56, 12.782], [11.403, 7.662, 4.57], [7.387, 13.82, 12.428], [7.524, 11.864, 1.751], [13.883, 1.193, 8.661], [4.889, 3.265, 2.726], [13.593, 7.698, 11.247], [0.061, 13.967, 6.099], [8.647, 9.975, 5.202], [0.194, 12.873, 12.876], [4.88, 6.927, 0.46], [12.607, 3.204, 11.108], [0.493, 9.179, 0.75], [2.236, 5.112, 12.457], [12.366, 5.365, 7.977], [4.103, 12.752, 9.063], [0.405, 11.377, 8.756], [10.421, 10.152, 13.272], [0.932, 12.651, 3.044], [6.452, 9.841, 12.067], [12.446, 6.268, 0.591], [7.834, 4.04, 0.266], [12.592, 3.706, 4.207], [1.411, 9.265, 4.93], [10.093, 6.483, 11.341], [2.465, 3.49, 6.059], [6.511, 0.915, 2.257], [10.587, 9.602, 9.006], [3.713, 1.037, 13.629], [2.347, 6.838, 8.192], [0.172, 2.283, 0.913], [7.924, 12.317, 8.556], [11.114, 13.41, 10.765], [2.219, 5.751, 2.78], [3.012, 9.627, 11.361], [5.896, 6.012, 10.658], [4.6, 9.305, 1.912], [10.434, 0.581, 0.009], [2.964, 0.559, 3.174], [8.64, 7.806, 1.839]]}}, "structure_relaxed_by_dft": {"cubic_cell_side_angstrom": 13.977, "positions_angstrom": {"Ge": [[1.881, 8.39, 2.383], [0.835, 2.917, 12.229], [10.372, 6.058, 2.59], [6.323, 9.374, 6.014], [13.58, 7.485, 8.464], [8.415, 11.765, 11.474], [10.09, 11.919, 1.215], [4.42, 13.455, 6.499], [0.186, 10.108, 11.096], [13.741, 4.534, 1.742], [6.907, 5.569, 2.491], [2.067, 6.578, 5.333], [2.533, 0.85, 5.545], [8.104, 5.231, 10.103], [5.528, 6.257, 7.73], [13.503, 5.935, 5.068], [11.693, 10.951, 11.336], [7.85, 12.297, 4.773]], "Sb": [[5.95, 3.704, 5.551], [10.824, 4.153, 12.841], [1.108, 3.781, 8.384], [7.634, 7.622, 13.386], [3.263, 9.879, 8.598], [6.4, 0.699, 9.455], [2.061, 0.728, 11.235], [10.526, 13.288, 8.247], [2.026, 11.697, 0.504], [9.168, 2.228, 2.133], [12.46, 9.648, 7.281], [4.776, 3.561, 12.0]], "Te": [[9.938, 2.094, 7.943], [8.746, 2.605, 10.444], [11.526, 11.51, 3.4], [3.951, 2.781, 9.438], [8.564, 4.081, 4.444], [4.581, 11.189, 5.123], [6.023, 8.879, 8.607], [5.461, 7.099, 5.035], [6.61, 0.952, 6.239], [8.222, 5.802, 7.619], [10.277, 13.658, 4.572], [4.946, 12.66, 13.195], [11.943, 7.739, 3.977], [7.147, 0.164, 12.364], [7.573, 11.937, 2.057], [13.902, 1.155, 8.48], [5.038, 3.352, 2.901], [13.409, 7.511, 11.029], [0.136, 13.977, 5.952], [8.797, 9.869, 5.522], [0.195, 13.025, 12.793], [5.041, 6.896, 0.42], [12.78, 3.5, 10.749], [0.26, 9.487, 0.65], [2.372, 5.023, 12.383], [12.47, 5.318, 7.463], [4.124, 12.806, 9.027], [0.307, 11.241, 8.669], [10.518, 9.9, 13.487], [0.967, 12.749, 2.882], [6.392, 10.103, 12.188], [12.159, 6.219, 0.401], [7.988, 4.262, 0.23], [12.759, 3.657, 3.964], [1.38, 9.145, 4.828], [10.18, 6.367, 11.195], [2.476, 3.455, 5.897], [6.677, 0.862, 2.243], [10.436, 9.743, 9.283], [3.524, 1.126, 13.639], [2.181, 7.013, 8.165], [13.9, 2.232, 0.598], [7.897, 12.29, 8.718], [11.29, 13.581, 10.974], [2.065, 5.749, 2.355], [2.856, 9.748, 11.422], [5.814, 6.148, 11.022], [4.368, 9.175, 1.914], [10.715, 0.263, 0.383], [2.909, 0.77, 2.986], [8.635, 8.141, 2.073]]}}, "run_times": ["a learned potential's quench at 0.5 K/ps in LAMMPS, 4 melts to a run, 4 runs (400 atoms): 3,928 to 3,983 s each on 4 vCPUs (Intel Xeon).", "a learned potential's quench of 6 small cells in LAMMPS (81 atoms): 154 s on 4 vCPUs (Intel Xeon).", "r²SCAN-D3 relaxation, 6 runs (79 to 81 atoms): 239 to 449 s each on 16 vCPUs (AMD EPYC, Intel Xeon).", "r²SCAN-D3 single point, 6 runs (79 to 81 atoms): 7 to 27 s each on 16 vCPUs (AMD EPYC, Intel Xeon).", "HSE06 single point, 6 runs (79 to 81 atoms): 36 to 94 s each on 16 vCPUs (AMD EPYC, Intel Xeon)."]}